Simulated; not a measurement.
{"property": "local vibrational modes of a defect", "host": "zinc-blende AlAs", "formula": "AlAs", "defect": "C on a site of As paired with an interstitial H", "symbol": "C_As–H_i", "charge": "-2", "space_group_of_the_host": "F-43m", "series": ["Local modes of an interstitial H paired with another defect, in zinc-blende AlAs", "Local modes of C_As–H_i in zinc-blende AlAs, by charge", "Local modes of C_As–H_i(-2) across hosts"], "method": "Every value is calculated by DFT, and not measured, in the plane-wave PAW program VASP 6.6.1, and is in the meta-GGA r²SCAN unless it's under another method's name. The cell has 64 sites, on the lattice of r²SCAN in our DFT code, with a shifted 2×2×2 k-mesh, a cutoff of 500 eV and the PAW files Al, As_GW, C_GW_new and H_GW. Its charge has a uniform background, and its forces no correction for that. Each run began with a rough one in PBEsol, from neutral atoms, whose mismatch in charge can set off a BRMIX warning there. The form and spin that it starts from were the lowest at this charge in HSE06, in a search of many sites, shapes and spins in our DFT code, on an earlier build, in which this charge is stable for some Fermi levels. That leaves out states whose carrier spreads into the host's bands. Such a search misses a lower form in about 4% of cases. r²SCAN relaxed that start, and moved each light atom (H#1 and C#2) by ±0.02 Å along three axes. The other force constants began as the perfect supercell's in r²SCAN, with guessed springs for new bonds. Those that a local mode needs were then calculated, by further moves along it, until at least 95% of it lay along calculated moves. That analysis is by our own code. To compare methods, r²SCAN, the screened hybrid HSE06 and the GGAs PBEsol and RPBE were each set to relax the defect in a cell of 64 sites with one k-point, and to move it there along the highest of those modes, up to three (only the highest of a degenerate set), allowing for a small change in their shape. All keep that one lattice. Each method's own would change its values. There is no dispersion term, spin–orbit coupling, temperature or zero-point expansion of the lattice.", "lab_check": "For modes of H, r²SCAN passed a check against 43 measured lines, mostly stretches, in Si, Ge, III–V and II–VI compounds and oxides. Taking the anharmonic fundamental where one is given, it was 3.3% off on average and 12% at worst, and its changes between defects in one host were 15% off, with the right sign in all 61 that were over 3%. Ten of those stretches have only a harmonic value, which was 5% too high on average. With the same anharmonic shifts, HSE06 was about 4% off (mostly too high), PBEsol 6% (mostly too low) and RPBE 3%. For modes of heavier atoms, r²SCAN passed a check against 45 measured lines in semiconductors, with none in an oxide. It found no mode for one. Its harmonic values of the rest were 2.0% off on average and 9% at worst, and its changes between defects in one host were 8% off, with the right sign in 269 of the 270 that were over 3%. HSE06 was about 2% off, and PBEsol and RPBE 3 to 4% too low. Over both H and heavier atoms, 45 isotope shifts were 4.6% off. Most of the measured lines were read in abstracts, reviews and tables, and no mode in a gap of the host's bands was among them.", "known_error": "No larger cell was tried in this host. In silicon, a cell of this size with this k-mesh mostly gave wavenumbers up to 3% lower than one of 216 sites, and another structure for H beside Pt or Ag. Harder PAW files at 950 eV changed 115 defects' modes by 0.5% on average and 7% at most. Moving every atom changed three defects' by at most 0.2%. A mode near a band's edge can count as local in one cell and not in another, and one can be missed if it's weakly localised, above all in a gap, or if it lies mostly on a displaced neighbour. Under 1,000 cm⁻¹ HSE06's values, which come from its forces, are now and then rough. ", "definitions": "A local mode here lies outside the perfect crystal's phonon bands (over 1% above their top, or in a gap and 2.5% clear of them), and has at least 30% of its kinetic energy on the light atoms and their neighbours. The defect's other atoms may have modes of their own, which are given apart, and only where they were calculated and lie over 2% above the bands. The point group is that of the atoms within about 3 Å of the defect, to 0.05 Å. Modes that it makes degenerate are given as one, at their mean, since the cell's shape and its k-points can split them, and can lower the point group too. Wavenumbers are harmonic unless they're called anharmonic, and are for each element's commonest isotope. Whether a mode shows in infrared absorption or Raman scattering isn't calculated. A light atom's force constants and own wavenumbers are with every other atom held, along its three principal axes, and aren't lines of a spectrum. Its quartiles are those of the wavenumbers among which its kinetic energy along that axis is shared once all atoms move. Inside the host's bands these are rough, since they rest mostly on the perfect crystal's force constants, and are no sharp lines. A small v is a vacancy.", "structure_in_r²SCAN": {"shape": "One H lies between the sites, with 2 Al at 1.79 Å. One C lies on a 4-fold site of As, with 4 Al at 1.98 to 2.03 Å. Those two atoms are 2.57 Å apart. Of the host's other atoms, these have drawn together: Al–Al from 4.02 to 2.80 Å.", "point_group": "C2v", "atoms_Å": {"H#1": "0.000 0.000 0.000", "C#2": "-2.574 -0.002 -0.002", "Al#3": "-1.106 0.990 -0.992", "Al#4": "-1.107 -0.993 0.990", "Al#5": "-3.679 1.160 1.158", "Al#6": "-3.679 -1.162 -1.163", "As#7": "-2.491 -2.766 -2.767", "Al#8": "1.751 -1.426 -1.427", "As#9": "-2.491 2.764 2.763", "Al#10": "1.752 1.424 1.424"}, "largest_force_left_eV/Å": 0.01}, "electrons_in_r²SCAN": {"net_spin_μB": 0, "least_gap_within_one_spin_at_the_k_point_eV": 2.29, "energies_of_other_net_spins_above_it_unrelaxed_with_64_sites_and_one_k_point_eV": {"2 μB": 2.23}}, "top_of_the_host's_phonon_bands_in_r²SCAN": "404 cm⁻¹, from the force constants of a perfect cell of 216 sites. Those lack the long-range field of the longest longitudinal optical waves, which may lie higher, or in a gap. Without that field a gap among the optical bands can also close, and a mode in it then isn't listed.", "local_modes": [{"r²SCAN_wavenumber_cm⁻¹": 1286, "degeneracy": 1, "lies": "219% above the host's phonon bands", "motion": "H#1 moves to and fro between Al#3 and Al#4, lengthening one distance as it shortens the other: an asymmetric stretch.", "shares_of_its_kinetic_energy": {"H#1": 0.99}, "moves_for_a_longest_of_1": {"H#1": "0.02 -0.71 0.71"}, "changes_of_bonds_with_those_moves": {"H#1–Al#3": 0.81, "H#1–Al#4": -0.79}, "direction_of_H#1's_move": "1° from a ⟨110⟩ direction", "isotopes_in_r²SCAN": [{"change": "D in place of H at H#1", "wavenumber_cm⁻¹": 914, "shift_cm⁻¹": -371.9, "ratio_of_H's_to_D's": 1.407}], "by_method_with_64_sites_and_one_k_point_cm⁻¹": {"r²SCAN": 1287, "HSE06": 1239, "PBEsol": 1163, "RPBE": 1193}, "methods'_range_as_%_of_their_mean": 10.1}, {"r²SCAN_wavenumber_cm⁻¹": 1237, "degeneracy": 1, "lies": "206% above the host's phonon bands", "shares_of_its_kinetic_energy": {"H#1": 0.96, "C#2": 0.03}, "moves_for_a_longest_of_1": {"H#1": "1.00 0.01 -0.01"}, "changes_of_bonds_with_those_moves": {"H#1–Al#3": 0.62, "H#1–Al#4": 0.64}, "direction_of_H#1's_move": "1° from a ⟨100⟩ direction", "isotopes_in_r²SCAN": [{"change": "D in place of H at H#1", "wavenumber_cm⁻¹": 895, "shift_cm⁻¹": -341.2, "ratio_of_H's_to_D's": 1.381}, {"change": "¹³C in place of ¹²C at C#2", "wavenumber_cm⁻¹": 1235, "shift_cm⁻¹": -1.1}], "by_method_with_64_sites_and_one_k_point_cm⁻¹": {"r²SCAN": 1233, "HSE06": 1200, "PBEsol": 1118, "RPBE": 1142}, "methods'_range_as_%_of_their_mean": 9.8}, {"r²SCAN_wavenumber_cm⁻¹": 802, "degeneracy": 1, "lies": "99% above the host's phonon bands", "motion": "H#1 moves across its bonds to Al#3 and Al#4: a bend, or wag.", "shares_of_its_kinetic_energy": {"H#1": 0.95, "C#2": 0.03}, "moves_for_a_longest_of_1": {"H#1": "0.00 0.71 0.71", "C#2": "0.00 0.04 0.04"}, "direction_of_H#1's_move": "0° from a ⟨110⟩ direction", "isotopes_in_r²SCAN": [{"change": "D in place of H at H#1", "wavenumber_cm⁻¹": 565, "shift_cm⁻¹": -237.0, "ratio_of_H's_to_D's": 1.419}, {"change": "¹³C in place of ¹²C at C#2", "wavenumber_cm⁻¹": 801, "shift_cm⁻¹": -0.9}], "by_method_with_64_sites_and_one_k_point_cm⁻¹": {"r²SCAN": 818, "HSE06": 807, "PBEsol": 756, "RPBE": 777}, "methods'_range_as_%_of_their_mean": 7.8}, {"r²SCAN_wavenumber_cm⁻¹": 688, "degeneracy": 1, "lies": "70% above the host's phonon bands", "shares_of_its_kinetic_energy": {"C#2": 0.81, "Al#3": 0.05, "Al#4": 0.05, "Al#5": 0.04, "Al#6": 0.03}, "moves_for_a_longest_of_1": {"H#1": "-0.51 -0.01 -0.01", "C#2": "-1.00 0.01 0.01", "Al#3": "0.15 0.04 -0.04", "Al#4": "0.15 -0.04 0.04", "Al#5": "0.10 -0.07 -0.07", "Al#6": "0.10 0.07 0.07"}, "changes_of_bonds_with_those_moves": {"H#1–Al#3": -0.36, "H#1–Al#4": -0.36, "C#2–Al#5": -0.71, "C#2–Al#6": -0.68, "C#2–Al#3": 0.88, "C#2–Al#4": 0.87}, "direction_of_C#2's_move": "1° from a ⟨100⟩ direction", "isotopes_in_r²SCAN": [{"change": "¹³C in place of ¹²C at C#2", "wavenumber_cm⁻¹": 666, "shift_cm⁻¹": -21.9}]}, {"r²SCAN_wavenumber_cm⁻¹": 675, "degeneracy": 1, "lies": "67% above the host's phonon bands", "shares_of_its_kinetic_energy": {"C#2": 0.78, "Al#6": 0.09, "Al#5": 0.09, "H#1": 0.04}, "moves_for_a_longest_of_1": {"H#1": "0.01 -0.54 -0.54", "C#2": "0.02 0.71 0.71", "Al#5": "0.11 -0.14 -0.14", "Al#6": "-0.11 -0.14 -0.14"}, "changes_of_bonds_with_those_moves": {"C#2–Al#5": -1.04, "C#2–Al#6": 1.07}, "direction_of_C#2's_move": "1° from a ⟨110⟩ direction", "isotopes_in_r²SCAN": [{"change": "D in place of H at H#1", "no_value": "It then mixes with other modes, or no longer counts as local."}, {"change": "¹³C in place of ¹²C at C#2", "wavenumber_cm⁻¹": 654, "shift_cm⁻¹": -20.6}]}, {"r²SCAN_wavenumber_cm⁻¹": 543, "degeneracy": 1, "lies": "34% above the host's phonon bands", "shares_of_its_kinetic_energy": {"C#2": 0.79, "Al#3": 0.09, "Al#4": 0.09}, "moves_for_a_longest_of_1": {"H#1": "0.00 -0.06 0.06", "C#2": "0.00 0.71 -0.71", "Al#3": "-0.16 -0.12 0.12", "Al#4": "0.15 -0.12 0.12", "Al#5": "0.00 -0.04 0.04", "Al#6": "0.00 -0.04 0.04"}, "changes_of_bonds_with_those_moves": {"C#2–Al#3": -0.92, "C#2–Al#4": 0.92}, "direction_of_C#2's_move": "0° from a ⟨110⟩ direction", "isotopes_in_r²SCAN": [{"change": "¹³C in place of ¹²C at C#2", "wavenumber_cm⁻¹": 526, "shift_cm⁻¹": -16.6}]}, {"r²SCAN_wavenumber_cm⁻¹": 423, "degeneracy": 1, "lies": "5% above the host's phonon bands, but so near them that the longest longitudinal optical waves, which the cell lacks, may reach it", "motion": "It's mostly a motion of other atoms, with under a tenth of its kinetic energy on H#1 and C#2.", "shares_of_its_kinetic_energy": {"Al#5": 0.23, "Al#6": 0.23, "Al#3": 0.2, "Al#4": 0.2}, "moves_for_a_longest_of_1": {"H#1": "0.33 0.00 0.00", "Al#3": "0.58 0.52 -0.52", "Al#4": "0.58 -0.52 0.51", "Al#5": "-0.60 0.57 0.56", "Al#6": "-0.59 -0.57 -0.57", "As#7": "0.00 0.05 0.05", "Al#8": "0.06 -0.11 -0.10", "As#9": "0.00 -0.05 -0.05", "Al#10": "0.07 0.11 0.10"}, "changes_of_bonds_with_those_moves": {"H#1–Al#3": 0.42, "H#1–Al#4": 0.42, "C#2–Al#5": 0.98, "C#2–Al#6": 0.97, "C#2–Al#3": 0.95, "C#2–Al#4": 0.96}}, {"r²SCAN_wavenumber_cm⁻¹": 308, "degeneracy": 1, "lies": "in the gap between the host's phonon bands, from 217 to 329 cm⁻¹", "motion": "It's mostly a motion of other atoms, with under a tenth of its kinetic energy on H#1 and C#2.", "shares_of_its_kinetic_energy": {"Al#5": 0.18, "Al#6": 0.18, "Al#3": 0.1, "Al#4": 0.09}, "moves_for_a_longest_of_1": {"H#1": "0.01 -0.07 0.08", "C#2": "0.02 0.34 -0.35", "Al#3": "0.68 0.23 -0.21", "Al#4": "-0.65 0.20 -0.20", "Al#5": "-0.04 -0.74 0.67", "Al#6": "-0.02 -0.67 0.72", "Al#8": "0.01 -0.13 0.15", "Al#10": "-0.01 -0.16 0.12"}, "changes_of_bonds_with_those_moves": {"H#1–Al#4": 0.1, "C#2–Al#3": 0.35, "C#2–Al#4": -0.34}}, {"r²SCAN_wavenumber_cm⁻¹": 302, "degeneracy": 1, "lies": "in the gap between the host's phonon bands, from 217 to 329 cm⁻¹", "motion": "It's mostly a motion of other atoms, with under a tenth of its kinetic energy on H#1 and C#2.", "shares_of_its_kinetic_energy": {"Al#6": 0.23, "Al#5": 0.22, "Al#4": 0.06, "Al#10": 0.06, "Al#3": 0.05, "Al#8": 0.04, "As#9": 0.04, "As#7": 0.04}, "moves_for_a_longest_of_1": {"C#2": "0.40 -0.03 -0.01", "Al#3": "0.09 0.31 -0.34", "Al#4": "0.15 -0.36 0.32", "Al#5": "-0.50 -0.56 -0.66", "Al#6": "-0.54 0.61 0.58", "As#7": "0.14 -0.14 -0.14", "Al#8": "-0.15 0.29 0.27", "As#9": "0.13 0.14 0.14", "Al#10": "-0.16 -0.33 -0.33"}, "changes_of_bonds_with_those_moves": {"H#1–Al#3": 0.32, "H#1–Al#4": 0.32, "C#2–Al#5": -0.19, "C#2–Al#6": -0.19, "C#2–Al#3": 0.1, "C#2–Al#4": 0.14}}, {"r²SCAN_wavenumber_cm⁻¹": 295, "degeneracy": 1, "lies": "in the gap between the host's phonon bands, from 217 to 329 cm⁻¹", "motion": "It's mostly a motion of other atoms, with under a tenth of its kinetic energy on H#1 and C#2.", "shares_of_its_kinetic_energy": {"Al#4": 0.17, "Al#3": 0.16, "Al#6": 0.15, "Al#5": 0.14, "Al#8": 0.07, "Al#10": 0.06}, "moves_for_a_longest_of_1": {"H#1": "-0.24 0.00 0.00", "C#2": "0.36 -0.01 -0.01", "Al#3": "-0.39 0.67 -0.63", "Al#4": "-0.40 -0.66 0.64", "Al#5": "0.90 0.12 0.17", "Al#6": "0.92 -0.18 -0.17", "As#7": "-0.08 0.09 0.09", "Al#8": "-0.28 0.43 0.43", "As#9": "-0.08 -0.08 -0.08", "Al#10": "-0.27 -0.41 -0.38"}, "changes_of_bonds_with_those_moves": {"H#1–Al#3": 0.81, "H#1–Al#4": 0.82, "C#2–Al#5": -0.12, "C#2–Al#6": -0.12}}, {"r²SCAN_wavenumber_cm⁻¹": 284, "degeneracy": 1, "lies": "in the gap between the host's phonon bands, from 217 to 329 cm⁻¹", "motion": "It's mostly a motion of other atoms, with under a tenth of its kinetic energy on H#1 and C#2.", "shares_of_its_kinetic_energy": {"Al#5": 0.3, "Al#6": 0.27, "Al#4": 0.08, "Al#3": 0.07, "As#9": 0.04, "As#7": 0.03}, "moves_for_a_longest_of_1": {"H#1": "0.00 -0.04 -0.04", "C#2": "0.00 -0.18 -0.18", "Al#3": "0.00 -0.35 -0.34", "Al#4": "0.00 -0.36 -0.37", "Al#5": "0.93 0.24 0.27", "Al#6": "-0.89 0.23 0.23", "As#7": "0.10 -0.11 -0.11", "Al#8": "0.02 0.07 0.07", "As#9": "-0.12 -0.12 -0.12", "Al#10": "-0.01 0.06 0.06"}}, {"r²SCAN_wavenumber_cm⁻¹": 269, "degeneracy": 1, "lies": "in the gap between the host's phonon bands, from 217 to 329 cm⁻¹", "shares_of_its_kinetic_energy": {"Al#3": 0.2, "Al#4": 0.19, "Al#5": 0.12, "C#2": 0.11, "Al#6": 0.11}, "moves_for_a_longest_of_1": {"H#1": "-0.01 0.16 -0.16", "C#2": "-0.01 -0.71 0.70", "Al#3": "-0.85 -0.18 0.19", "Al#4": "0.83 -0.18 0.19", "Al#5": "-0.01 -0.49 0.48", "Al#6": "-0.01 -0.48 0.46"}, "changes_of_bonds_with_those_moves": {"H#1–Al#3": 0.13, "H#1–Al#4": -0.13}, "isotopes_in_r²SCAN": [{"change": "¹³C in place of ¹²C at C#2", "wavenumber_cm⁻¹": 268, "shift_cm⁻¹": -1.3}]}, {"r²SCAN_wavenumber_cm⁻¹": 246, "degeneracy": 1, "lies": "in the gap between the host's phonon bands, from 217 to 329 cm⁻¹", "motion": "It's mostly a motion of other atoms, with under a tenth of its kinetic energy on H#1 and C#2.", "shares_of_its_kinetic_energy": {"Al#5": 0.23, "Al#6": 0.2, "As#7": 0.11, "As#9": 0.1, "C#2": 0.09, "Al#3": 0.03, "Al#4": 0.03}, "moves_for_a_longest_of_1": {"H#1": "0.20 0.12 0.12", "C#2": "0.15 -0.67 -0.67", "Al#3": "0.18 -0.28 -0.18", "Al#4": "0.18 -0.18 -0.28", "Al#5": "0.18 -0.69 -0.70", "Al#6": "0.01 -0.68 -0.67", "As#7": "-0.14 0.27 0.28", "As#9": "0.14 0.27 0.26"}, "isotopes_in_r²SCAN": [{"change": "¹³C in place of ¹²C at C#2", "wavenumber_cm⁻¹": 245, "shift_cm⁻¹": -1.0}]}, {"r²SCAN_wavenumber_cm⁻¹": 239, "degeneracy": 1, "lies": "in the gap between the host's phonon bands, from 217 to 329 cm⁻¹", "motion": "It's mostly a motion of other atoms, with under a tenth of its kinetic energy on H#1 and C#2.", "shares_of_its_kinetic_energy": {"Al#4": 0.19, "Al#3": 0.18, "Al#6": 0.07, "C#2": 0.06, "Al#5": 0.03}, "moves_for_a_longest_of_1": {"H#1": "-0.99 0.01 0.03", "C#2": "-0.80 -0.13 -0.15", "Al#3": "-0.92 0.09 -0.22", "Al#4": "-0.97 -0.22 0.10", "Al#5": "-0.42 -0.01 -0.04", "Al#6": "-0.45 -0.26 -0.26", "As#7": "-0.07 0.04 0.04", "As#9": "-0.02 0.08 0.08"}, "changes_of_bonds_with_those_moves": {"H#1–Al#3": 0.14, "H#1–Al#4": 0.16}, "isotopes_in_r²SCAN": [{"change": "¹³C in place of ¹²C at C#2", "wavenumber_cm⁻¹": 238, "shift_cm⁻¹": -0.6}]}], "light_atoms_in_r²SCAN": [{"atom": "H#1", "neighbours_Å": {"Al#3": 1.786, "Al#4": 1.786}, "angle_between_them_°": 103, "principal_axes": [{"axis": "0.01 -0.71 0.71", "force_constant_eV/Å²": 6.07, "own_wavenumber_cm⁻¹": 1280, "quartiles_cm⁻¹": [1290, 1290, 1290]}, {"axis": "-1.00 -0.01 0.01", "force_constant_eV/Å²": 5.5, "own_wavenumber_cm⁻¹": 1219, "quartiles_cm⁻¹": [1240, 1240, 1240]}, {"axis": "0.00 0.71 0.71", "force_constant_eV/Å²": 2.33, "own_wavenumber_cm⁻¹": 792, "quartiles_cm⁻¹": [800, 800, 800]}], "harmonic_zero_point_energy_saved_by_D_meV": 59}, {"atom": "C#2", "neighbours_Å": {"Al#5": 1.978, "Al#6": 1.979, "Al#3": 2.029, "Al#4": 2.03}, "principal_axes": [{"axis": "-1.00 0.00 0.00", "force_constant_eV/Å²": 19.0, "own_wavenumber_cm⁻¹": 656, "quartiles_cm⁻¹": [690, 690, 690]}, {"axis": "0.00 0.71 0.71", "force_constant_eV/Å²": 17.0, "own_wavenumber_cm⁻¹": 621, "quartiles_cm⁻¹": [670, 670, 670]}, {"axis": "0.00 -0.71 0.71", "force_constant_eV/Å²": 10.8, "own_wavenumber_cm⁻¹": 495, "quartiles_cm⁻¹": [540, 540, 540]}]}], "bonds_by_method_with_64_sites_and_one_k_point_Å": {"mean from H#1 to Al#3 and Al#4": {"r²SCAN": 1.784, "HSE06": 1.802, "PBEsol": 1.833, "RPBE": 1.817}, "mean from C#2 to Al#5, Al#6, Al#3 and Al#4": {"r²SCAN": 2.004, "HSE06": 2.002, "PBEsol": 2.003, "RPBE": 2.004}}, "host_crystal": {"primitive_cell_Å": ["2.8394 -2.8394 0.0000", "-2.8394 0.0000 -2.8393", "2.8394 2.8394 0.0000"], "supercell_matrices": {"64 sites": [[-2, -4, -2], [-2, 0, 2], [-2, 0, -2]]}}, "run_times": ["r²SCAN relaxation, force constants and local modes, in VASP, in the small cell, on a 2×2×2 k-mesh (65 atoms): 5,609 s on 32 vCPUs (AMD EPYC).", "r²SCAN relaxation and displacements, in VASP, in the small cell (65 atoms): 819 s on 16 vCPUs (AMD EPYC).", "HSE06 relaxation and displacements, in VASP, in the small cell (65 atoms): 598 s on 32 vCPUs (AMD EPYC).", "PBEsol relaxation and displacements, in VASP, in the small cell (65 atoms): 198 s on 16 vCPUs (AMD EPYC).", "RPBE relaxation and displacements, in VASP, in the small cell (65 atoms): 211 s on 16 vCPUs (AMD EPYC).", "r²SCAN single point at another spin, in VASP, in the small cell (65 atoms): 151 s on 16 vCPUs (AMD EPYC)."]}